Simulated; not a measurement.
{"property": "structure and energy of a dislocation's core", "host": "SiC", "host_structure": "zinc-blende", "dislocation": "30° Shockley partial", "burgers_vector": "1/6⟨112⟩, 1.78 Å long", "line": "⟨110⟩", "glide_plane": "{111}", "form": "shuffle set, without the glide set's core column", "series": "The 30° Shockley partial by host and by form, and the dislocations of 3C-SiC.", "cell": "A periodic cell of 284 atoms, 6.2 Å long along the line, has two straight dislocations of opposite sign, joined by a ribbon of intrinsic stacking fault. Each lies 14 Å from the nearest other, and the cell was strained to cancel its mean stress, except along the line. The two cores are chemically unlike.", "method": "Plane-wave PAW DFT, at 0 K, with no vibrations or spin–orbit coupling. Every run has a cutoff of 330 eV (the middle of its fade, and below the program's default for many elements) and Gaussian smearing of 0.01 eV. r²SCAN relaxed the structures, at its own lattice. The values in HSE06 and a dielectric-dependent r²SCAN hybrid (15.3% exact exchange, which is 1/ε∞ in r²SCAN) are single points on those. Each supercell's energy follows the DFT code's search for lower electronic states, magnetic ones included. Forces are under 0.005 eV/Å on a 1×1×2 k-mesh that is shifted by a quarter step. The final energies and bands are on Γ-centred meshes, of 1×1×6 in r²SCAN, and 1×1×4 in HSE06 and the dielectric-dependent r²SCAN hybrid.", "search": "Classical potentials, fitted to other crystals of this sort or to this one, relaxed 693 starts from elasticity, some after heating. DFT relaxed 3 of their low or well-known forms. The learned potential PET-MAD then relaxed 320 random leaps from the lowest, and DFT relaxed 1 of its other forms. Only neutral, stoichiometric cells of this period were tried.", "definition": "Energies are for each Å of one dislocation, as the mean of the two. The excess is over the same atoms in the perfect crystal, and depends on this cell. The core's energy is that less the array's anisotropic elastic energy and the fault's, such that a lone dipole of width d along x has 2 E_core + 2 K ln(d/b) + γd. So it depends on the choice of b as the core's radius. The excess volume is the cell's over the crystal's for the same atoms, at the crystal's length along the line. It includes the change that would cancel the relaxation's leftover stress, by linear elasticity. Forms are compared by the core's energy, with r²SCAN's elastic and fault energies in every method.", "known_errors": "This kind of calculation missed its check against measurements. Only 4 of 11 HSE06 level depths were within a factor of 1.5 (median error 61%), and those of partials in CdTe, ZnSe and GaN, which charge each other in these cells, were 680–850% too deep. r²SCAN matched 9 of 11 imaged forms, no better than guessing, missing AlN's edge and GaN's mixed core. Two spacings in CdTe were 1% and 11% too wide. Energies and bond lengths are unchecked. For the lowest forms of 12 partials and Lomer dislocations, a cell with 1.8 times the atoms changed the core's energy by 0.005 eV/Å (2%) on average, and the array's HSE06 gap by 0.05 eV (5%). Split and metallic cores can change several times as much. In 19 random cases, twice as many leaps from another seed found a lower form twice, by up to 0.015 eV/Å (4%), and once missed the first search's, by 0.07 eV/Å (12%). In 58 tests of r²SCAN, PBEsol and RPBE on small cells, these settings gave forces within 0.5% of those at 600 eV with the default cores.", "doubts": ["Some of these results are doubtful; see the notes after them."], "excess_energy_eV_per_ang": {"r²SCAN": 1.811, "HSE06": 1.876, "dielectric-dependent r²SCAN hybrid": 1.883}, "agreement": "They span 0.072 eV/Å, or 4% of their mean size.", "in_r²SCAN": {"core_energy_eV_per_ang": 1.245, "elastic_energy_eV_per_ang": 0.558, "prefactor_K_eV_per_ang": 0.319, "fault_energy_mJ_per_m2": 15, "excess_volume_ang3_per_ang": 3.2, "crystal": {"lattice_ang": {"a": 4.356}, "stiffness_GPa": {"C11": 413, "C12": 134, "C44": 260}}}, "forms": {"energy_over_r²SCAN's_lowest_form_eV_per_ang": {"glide set, with its core atoms paired along the line": {"r²SCAN": 0.0, "HSE06": 0.0, "dielectric-dependent r²SCAN hybrid": 0.0}, "shuffle set, without the glide set's core column": {"r²SCAN": 0.852, "HSE06": 0.93, "dielectric-dependent r²SCAN hybrid": 0.892}}, "agreement": "No method puts another form more than 0.005 eV/Å below r²SCAN's lowest.", "caution": "Some of these results are doubtful; see the notes after them.", "starts_that_gave_no_form_of_their_own": {"glide set, unreconstructed": "It became like the form: glide set, with its core atoms paired along the line."}, "notes_on_the_results": {"caution": ["The forms' two cores ended from 15 to 17 Å apart along x. The elastic term makes up for that only roughly: one 60° core of Si differed by 0.06 eV/Å (18%) between 17 and 21 Å."]}}, "Kohn_Sham_levels": {"about": "In eV above the perfect crystal's valence edge, as the potential at the atoms farthest from the cores places it, and at the mesh's k-points. They include the shifts from the array's strain and its fault. Where has_gap is false, bands overlap or are partly filled. bands has up to four filled and four empty ones that reach into the gap (in a magnetic cell each is one spin's), each as its lowest and highest level, its filling, and at its end nearest mid-gap its shares within 2.3 bonds of the C core and the Si core (where an even spread gives 0.11).", "r²SCAN": {"crystal's_gap": 1.72, "highest_filled_level": 1.0, "lowest_empty_level": 1.34, "has_gap": false, "sum_of_the_moments'_sizes_muB": 4.13}, "HSE06": {"crystal's_gap": 2.23, "highest_filled_level": 1.45, "lowest_empty_level": 1.76, "has_gap": false, "sum_of_the_moments'_sizes_muB": 4.62, "bands": [[0.53, 0.62, 1.0, 0.71, 0.0], [0.85, 0.91, 1.0, 0.82, 0.0], [0.91, 1.0, 1.0, 0.84, 0.0], [0.98, 2.15, 0.75, 0.0, 0.88], [1.45, 2.52, 0.25, 0.0, 0.83], [2.15, 2.39, 0.0, 0.0, 0.88]]}, "dielectric-dependent r²SCAN hybrid": {"crystal's_gap": 2.6, "highest_filled_level": 1.53, "lowest_empty_level": 2.07, "has_gap": false, "sum_of_the_moments'_sizes_muB": 4.72}}, "structure_in_r²SCAN": {"about": "z is along the line, and y normal to {111}. The atoms nearest to a core are given as element, x, y and z in Å from its middle, and Löwdin charge in e (less the cell's mean). Atoms count as bonded within 1.2 times the crystal's bond, and like ones that share no unlike neighbour within 1.22 times their covalent radii's sum and 1.4 bonds (1.5 if both lack a neighbour). A core is named after the element of most of its oddly bonded atoms.", "cell_ang": [[16.57, -15.05, 0.78], [15.49, 15.05, -0.91], [0.0, 0.0, 6.16]], "C core": {"period_ang": 3.08, "in_6.16_ang_of_line": {"rings_of_3_4_5_or_7_atoms": {}, "atoms_without_their_four_usual_neighbours": {"C bonded to 3 Si": 6}}, "shortest_and_longest_bonds_ang": {"Si–C": [1.8, 1.96]}, "least_and_greatest_bond_angle_deg": [99, 121], "least_and_greatest_Voronoi_volume_percent_over_the_crystal's": [-4.0, 36.6], "electron's_potential_energy_around_it_over_the_far_atoms'_eV": 0.29, "atoms": ["C -1.54 -0.84 4.70 -0.89", "C 0.09 1.78 4.29 -0.96", "C -1.57 -0.84 1.62 -0.81", "C 0.08 1.83 1.21 -0.81", "C 1.79 -0.88 3.88 -0.90", "C 1.83 -0.89 0.79 -0.82", "Si -2.33 -0.18 3.16 1.06", "Si -2.33 -0.18 0.04 1.06", "Si -0.78 2.27 5.82 1.07", "Si -0.78 2.27 2.80 1.07", "Si 2.55 -0.20 2.37 1.07", "Si 2.56 -0.21 5.42 1.08", "Si -1.22 -2.64 4.90 1.04", "Si 1.82 2.28 4.13 1.08", "Si -1.21 -2.66 1.83 1.04", "Si 1.86 2.27 1.04 1.08", "C -2.53 1.68 6.02 -1.07", "C -2.53 1.68 2.95 -1.07", "Si 1.53 -2.70 3.67 1.04", "Si 1.53 -2.72 0.58 1.04", "C 2.71 1.67 2.55 -1.07", "C 2.71 1.67 5.63 -1.07", "C -0.29 -3.29 0.34 -1.02", "C -0.29 -3.30 3.42 -1.02"]}, "Si core": {"period_ang": 3.08, "in_6.16_ang_of_line": {"rings_of_3_4_5_or_7_atoms": {}, "atoms_without_their_four_usual_neighbours": {"Si bonded to 3 C": 6}}, "shortest_and_longest_bonds_ang": {"Si–C": [1.84, 1.96]}, "least_and_greatest_bond_angle_deg": [102, 119], "least_and_greatest_Voronoi_volume_percent_over_the_crystal's": [-2.8, 31.2], "electron's_potential_energy_around_it_over_the_far_atoms'_eV": -0.33, "atoms": ["Si -1.46 0.60 3.84 0.78", "Si -1.46 0.60 0.76 0.78", "Si 1.65 0.53 6.09 0.78", "Si 1.65 0.53 3.01 0.78", "Si 0.14 -1.81 3.41 0.81", "Si 0.14 -1.81 0.33 0.81", "C -2.35 0.01 2.27 -1.04", "C -2.35 0.01 5.35 -1.04", "C 2.57 -0.03 4.58 -1.02", "C 2.57 -0.03 1.50 -1.02", "C 0.99 -2.47 1.85 -1.02", "C 0.99 -2.47 4.93 -1.02", "C -1.29 2.48 4.03 -1.02", "C -1.29 2.48 0.95 -1.02", "C 1.43 2.41 5.86 -1.00", "C 1.43 2.41 2.78 -1.00", "C -1.61 -2.47 0.50 -1.04", "C -1.61 -2.47 3.58 -1.04", "Si -2.49 -1.87 5.16 1.07", "Si -2.49 -1.87 2.08 1.07", "Si 0.51 3.07 4.26 1.04", "Si 0.51 3.07 1.18 1.04", "Si 2.75 -1.89 1.68 1.07", "Si 2.75 -1.89 4.76 1.07"]}}, "notes_on_the_results": {"doubts": ["In r²SCAN this cell has little or no gap, so its energy and structure may depend on the few k-points along the line, and a hybrid's gap or moments there can be false."]}, "run_times": ["r²SCAN relaxations of a clean dipole's atoms and cell, in the DFT code, 3 runs (284 to 288 atoms): 449 to 3,333 s each on 8 vCPUs (AMD EPYC).", "r²SCAN band edges of a clean dipole, in the DFT code, 2 runs (284 atoms): 55 to 71 s each on 16 vCPUs (AMD EPYC).", "r²SCAN band edges of a clean dipole, in the DFT code (284 atoms): 25 s on one H200.", "r²SCAN single point of a clean dipole, with a search for lower electronic states, in the DFT code (284 atoms): 1,679 s on 8 vCPUs (AMD EPYC).", "HSE06 single point of a clean dipole, with a search for lower electronic states, in the DFT code (284 atoms): 29 s on one H200.", "dielectric-dependent r²SCAN hybrid single point of a clean dipole, with a search for lower electronic states, in the DFT code (284 atoms): 30 s on one H200.", "r²SCAN relaxations of the stacking fault alone, in the DFT code (12 atoms): 22 s on 8 vCPUs (AMD EPYC).", "a search for other forms of the cores, with the learned potential PET-MAD, 2 runs (284 to 288 atoms): 688 to 965 s each on 16 vCPUs (AMD EPYC).", "r²SCAN single point of the perfect supercell, with a search for lower electronic states, in the DFT code (288 atoms): 140 s on 8 vCPUs (AMD EPYC).", "HSE06 single point of the perfect supercell, with a search for lower electronic states, in the DFT code (288 atoms): 17 s on one H100.", "dielectric-dependent r²SCAN hybrid single point of the perfect supercell, with a search for lower electronic states, in the DFT code (288 atoms): 25 s on one H200."]}